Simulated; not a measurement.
{"material": "amorphous Ge₃₂Te₆₈", "family": "chalcogenide glasses", "design": {"Ge": 32, "As": 0, "Sb": 0, "Si": 0, "Ga": 0, "chalcogens": {"Te": 100}}, "nominal_atomic_percent": {"Ge": 32, "Te": 68.0}, "method": "One small cell of this glass, which a learned potential quenched from the melt. r²SCAN-D3 in the DFT code relaxed the atoms without spin, in a cell whose volume the potential had set, and HSE06 was run on the result. A gap lies between a cell's highest filled and lowest empty levels at Γ. The gap without tail states leaves about four orbitals per hundred atoms out of each band. The formation energy is from the elements' crystals, with no correction. The quench is many orders of magnitude faster than any real melt's, and the glass has no hydrogen or pores, so a deposited film may be denser or lighter. This composition may crystallise or unmix when it is really melted. In tests r²SCAN-D3 lowered the potential's resting cells by 20 to 75 meV/atom, so the potential's structures are approximate.", "check_against_measurements": "None of these values has been checked against measurements.", "atoms_in_the_cell": {"Ge": 26, "Te": 55}, "shows_crystalline_order": false, "formation_energy_ev_per_atom": 0.056, "r2scan_gap_ev": 0.425, "r2scan_gap_without_tail_states_ev": 0.929, "hse06_gap_ev": 0.634, "hse06_gap_without_tail_states_ev": 1.265, "relaxation": {"converged": true, "steps": 25, "energy_change_ev": -2.628, "largest_force_left_ev_per_angstrom": 0.058}, "structure_from_the_learned_potential": {"cubic_cell_side_angstrom": 14.073, "positions_angstrom": {"Ge": [[9.639, 9.771, 13.235], [13.186, 0.397, 10.803], [10.311, 5.785, 4.541], [10.01, 2.731, 10.674], [13.394, 4.618, 10.541], [2.129, 9.763, 4.93], [13.6, 7.243, 3.818], [11.039, 9.999, 2.701], [9.557, 8.367, 9.146], [8.648, 2.905, 5.347], [6.008, 0.822, 10.991], [7.052, 4.03, 13.034], [2.349, 13.633, 7.932], [10.205, 6.222, 12.254], [2.975, 7.981, 1.199], [6.016, 10.923, 13.263], [4.732, 10.985, 2.691], [3.904, 4.161, 0.127], [5.018, 0.404, 0.486], [12.022, 2.467, 2.472], [4.969, 12.436, 6.248], [14.023, 13.876, 8.524], [7.876, 0.94, 7.832], [12.352, 10.438, 9.065], [9.702, 9.666, 5.898], [1.838, 3.261, 7.702]], "Te": [[11.336, 0.862, 0.498], [13.363, 0.734, 3.977], [10.586, 0.198, 10.729], [0.543, 10.62, 10.375], [12.784, 5.456, 5.538], [13.035, 9.738, 4.399], [1.36, 5.402, 9.12], [10.099, 10.513, 10.618], [13.433, 13.377, 1.523], [3.877, 11.677, 8.626], [2.234, 6.085, 13.627], [13.96, 12.482, 12.331], [4.936, 5.244, 5.687], [8.488, 6.303, 10.302], [2.212, 7.263, 3.667], [11.983, 9.864, 0.269], [1.537, 9.938, 0.263], [13.687, 2.007, 7.126], [5.527, 8.995, 1.096], [7.665, 8.925, 7.455], [8.33, 11.914, 13.972], [4.968, 9.881, 5.09], [6.44, 9.683, 11.009], [2.202, 11.696, 2.284], [0.12, 2.535, 11.928], [11.401, 4.131, 8.935], [8.662, 5.256, 6.524], [9.225, 8.19, 3.588], [7.328, 1.318, 13.493], [7.3, 13.018, 9.388], [4.043, 8.356, 11.105], [3.543, 1.682, 8.891], [11.918, 8.063, 8.003], [5.979, 13.274, 2.615], [12.735, 6.814, 11.875], [1.414, 8.732, 7.349], [7.548, 2.911, 9.603], [12.422, 12.283, 7.215], [5.069, 5.393, 8.412], [4.22, 12.8, 12.678], [10.242, 3.741, 13.136], [10.293, 12.48, 3.213], [6.379, 1.607, 5.81], [13.948, 4.074, 1.632], [4.063, 8.136, 8.277], [8.802, 7.438, 0.011], [6.071, 4.847, 1.327], [2.97, 1.944, 1.125], [2.667, 3.758, 5.271], [9.595, 3.662, 2.902], [10.208, 1.225, 6.636], [8.334, 11.819, 4.965], [4.646, 3.752, 11.736], [12.563, 6.46, 1.543], [2.559, 13.38, 5.342]]}}, "structure_relaxed_by_dft": {"cubic_cell_side_angstrom": 14.073, "positions_angstrom": {"Ge": [[9.923, 9.86, 13.35], [13.471, 0.589, 10.849], [9.921, 5.907, 3.695], [10.143, 2.61, 10.874], [13.45, 4.647, 10.429], [2.129, 9.795, 4.578], [13.385, 7.392, 3.791], [11.024, 10.35, 2.891], [9.761, 8.305, 9.052], [8.354, 2.994, 5.626], [5.966, 0.742, 11.239], [6.894, 4.156, 13.124], [2.238, 13.453, 7.738], [10.363, 6.148, 12.112], [3.137, 7.315, 1.254], [6.277, 10.852, 13.151], [4.909, 10.847, 2.598], [3.683, 3.905, 0.135], [5.156, 0.196, 0.717], [11.739, 2.341, 2.848], [5.088, 12.296, 6.221], [13.942, 13.827, 8.441], [7.693, 0.974, 8.227], [12.551, 10.353, 9.246], [9.798, 10.078, 5.986], [1.686, 3.151, 7.348]], "Te": [[11.232, 0.769, 0.767], [13.773, 0.817, 3.936], [10.89, 0.158, 11.115], [0.8, 10.805, 10.282], [12.042, 5.809, 5.369], [13.107, 9.935, 4.47], [0.924, 5.397, 8.439], [10.226, 10.403, 10.732], [14.003, 0.598, 0.798], [3.99, 11.881, 8.804], [1.616, 5.48, 14.037], [0.138, 12.603, 12.357], [4.893, 5.069, 5.27], [8.766, 6.189, 10.048], [1.969, 7.181, 3.789], [12.175, 10.139, 0.552], [1.829, 9.412, 0.115], [13.511, 1.796, 6.741], [5.859, 9.077, 0.953], [7.85, 9.079, 7.503], [8.507, 11.983, 13.841], [4.9, 9.681, 4.963], [6.564, 9.704, 10.832], [2.33, 11.275, 2.041], [0.366, 2.791, 11.989], [11.568, 3.688, 8.97], [8.326, 5.552, 5.978], [9.165, 8.647, 3.681], [7.25, 1.34, 13.639], [7.522, 13.017, 9.751], [4.918, 7.551, 11.055], [3.138, 1.588, 8.851], [12.134, 8.151, 7.882], [6.143, 13.107, 2.88], [12.832, 6.924, 11.699], [1.425, 8.974, 7.188], [7.582, 2.87, 10.117], [11.997, 12.307, 7.597], [4.805, 5.726, 7.921], [4.391, 12.634, 12.858], [10.513, 3.75, 13.188], [10.132, 12.801, 3.274], [6.055, 1.922, 6.418], [13.467, 4.167, 1.803], [3.918, 8.479, 8.208], [8.911, 7.519, 13.846], [5.716, 4.776, 1.462], [3.012, 1.595, 1.246], [2.466, 3.598, 4.924], [9.073, 2.367, 3.201], [9.939, 1.421, 7.036], [8.264, 12.162, 5.281], [4.508, 3.889, 11.773], [12.476, 6.733, 1.437], [2.75, 13.322, 5.204]]}}, "run_times": ["a learned potential's quench at 0.5 K/ps in LAMMPS, 4 melts to a run, 4 runs (400 atoms): 4,197 to 5,186 s each on 4 vCPUs (AMD EPYC, Intel Xeon).", "a learned potential's quench of 6 small cells in LAMMPS (81 atoms): 156 s on 4 vCPUs (Intel Xeon).", "r²SCAN-D3 relaxation, 6 runs (79 to 81 atoms): 152 to 741 s each on 16 vCPUs (AMD EPYC, Intel Xeon).", "r²SCAN-D3 single point, 6 runs (79 to 81 atoms): 11 to 29 s each on 16 vCPUs (AMD EPYC, Intel Xeon).", "HSE06 single point, 6 runs (79 to 81 atoms): 29 to 151 s each on 16 vCPUs (AMD EPYC, Intel Xeon)."]}